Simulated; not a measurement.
{"material": "I4/mmm VNi₃(001) on Ibam SiS₂(010)", "family": "metals on semiconductors and insulators", "design": {"substrate": "SiS2", "film": "VNi3", "fit": 1}, "method": "One abrupt interface between two stoichiometric slabs in vacuum, at 0 K, with the film strained to the substrate. Indices are on the axes of each space group's standard setting. Each crystal was relaxed beforehand in r²SCAN+rVV10 in VASP. The learned potential PET-MAD ranked its faces and endings, and with D3 chose the arrangement, and but for magnetic metals and some other magnets set the film's thinning and inner displacements and each slab's far face, which DFT holds as they are. r²SCAN+rVV10 in our DFT code (PAW, 480 eV, dipole correction) relaxed up to 6 Å on each side of the interface, and the same atoms of each slab alone, for up to three pairs of endings. The values are those of the pair with the highest work of separation less the cost of its two cuts, which is the potential's less what the bare slabs gain in DFT. Band edges are those of the unstrained bulk crystals in HSE06, plus any spin–orbit shift from r²SCAN in VASP, lined up by the atoms' potentials in each slab's middle, and followed to the interface along any field there.", "check_against_measurements": {"summary": "The barriers were compared with published measurements on 249 pairs, whatever face was measured and with a pair's two barriers related by its measured gap, and were 0.45 eV off for electrons and 0.53 for holes (root mean square), with the largest misses on wide gaps. Their differences between two substrates under one metal beat predicting none, though for electrons only narrowly without the gaps of over 5 eV, but those between two metals on one substrate didn't: they were 0.44 eV off against 0.38, though 70% of those measured at 0.2 eV or more had the right sign. The works were compared with those of 62 pairs, mostly from liquid drops on ceramics or glass and then raised by 28% (the median by which the solid metals' calculated surface energies exceed their liquids' measured surface tensions), and were 0.76 J/m² too high on average, most of all on nitrides, SiC and diamond, and their differences were worse than predicting none (1.04 against 0.54 J/m²). The dipole is unchecked. Where two metals' barriers were calculated to differ by 0.65 eV or more, the measured difference was typically a third of that, so a ranking of metals is the calculation's, and may not hold in real contacts. The 25 electron barriers that were calculated at 0.6 eV or less, with 1.5 eV or more for holes, were 0.5 eV too low on average. About a fifth of the library was added after this comparison: most of its magnets, ordered alloys and semimetals, every crystal of over 24 atoms, and those with Pr, Nd or a noble gas. Eleven electron barriers with those metals, seven of them Cr's, were then 0.77 eV off, or 0.43 without Cr on BN, which was 2.2 eV too low. Three more were stopped unfinished.", "properties": {"electron barrier": {"bar": "missed, with an error in a change of substrate of 0.63 eV, against a bar of 0.40 and 1.31 for predicting no change", "least_change_taken_as_resolved": "0.65 eV"}, "hole barrier": {"bar": "missed, with an error in a change of substrate of 0.80 eV, against a bar of 0.40 and 1.71 for predicting no change", "least_change_taken_as_resolved": "0.8 eV"}}, "failed": {"a barrier's change between two metals on one substrate": "an error of 0.44 eV, against a bar of 0.40 and 0.38 for predicting no change", "work of separation": "an error in a change of 1.04 J/m², against a bar of 0.45 and 0.54 for predicting no change"}}, "known_limit": "Against measurements of liquid metals on crystals with a gap, this method's works of separation did worse than predicting no change. They are those of ideal, clean faces, and can be many times the measured ones, above all on diamond, SiC and nitrides. Our DFT code often warns that a k-mesh, which is shifted off Γ, lacks the crystal's symmetry. For 107 bulk crystals with that warning, the HSE06 gaps were within 0.1 eV of VASP's. Its effect on the slabs is untested.", "warnings": ["Nothing tests how far the two crystals would react in time, or whether this interface could be grown. Other faces, endings or oxygen contents can give very different values."], "caution": "Some of these results are doubtful; see the notes after them.", "substrate": {"formula": "SiS2", "space_group": "Ibam", "lattice_lengths_A": [5.58, 9.494, 5.525], "face": "(010)", "cells_in_the_ending": 1, "outer_planes_before_relaxing": "S₂, Si₂ at 1.1 Å, S₂ at 2.3 Å", "on_the_relaxed_bare_face": "each element's outermost atom lies at a depth of 0.0 Å for S and 1.2 Å for Si", "hse06_gap_eV": 3.88, "r2scan_rvv10_gap_without_spin_orbit_coupling_eV": 3.13, "spin_orbit_coupling_included": false, "bare_ionisation_energy_eV": 6.88, "bare_electron_affinity_eV": 3.01}, "film": {"formula": "VNi3", "space_group": "I4/mmm", "lattice_lengths_A": [3.484, 3.484, 7.109], "face": "(001)", "cells_in_the_ending": 1, "outer_planes_before_relaxing": "VNi, Ni₂ at 1.8 Å", "on_the_relaxed_bare_face": "each element's outermost atom lies at a depth of 0.0 Å for V and 0.1 Å for Ni", "note": "The lattice lengths are the unstrained crystal's, and the bare levels the strained film's.", "bare_work_function_eV": 4.85}, "fit": "5 cells of VNi₃(001) on 2 of SiS₂(010), with [2-10] along [101], in 61.6 Å² and 128 atoms; the film is strained by +1.3% and +0.3% in the plane and −0.7% along its normal", "values": {"electron_barrier_eV": 2.17, "hole_barrier_eV": 1.7, "work_of_separation_J_per_m2": 2.21, "shortest_distance_across_A": 2.12, "interface_dipole_eV": -0.34}, "standard_errors": {}, "definitions": {"electron_barrier_eV": "The substrate's conduction edge less the Fermi level.", "hole_barrier_eV": "The Fermi level less the substrate's valence edge.", "work_of_separation_J_per_m2": "The energy to part the interface into two relaxed slabs, with the film still strained.", "shortest_distance_across_A": "The shortest distance between an atom of the substrate and one of the film.", "interface_dipole_eV": "How far joining raises the film's levels against the substrate's, from where a common vacuum level puts them."}, "search": ["the learned potential PET-MAD, with D3's dispersion, relaxed 32 placings of 2 pairs of endings, and has a work of separation of 2.25 J/m² for this one", "SiS₂ ends, before relaxing and in one cell of its face, in S₂, Si₂ at 1.1 Å, S₂ at 2.3 Å", "VNi₃ ends, before relaxing and in one cell of its face, in VNi, Ni₂ at 1.8 Å"], "other_endings": ["in the same DFT with VNi₃ ending in Ni₂, VNi at 1.8 Å, which ranks 0.55 J/m² behind: electron barrier 2.42 eV, hole barrier 1.45 eV, dipole −0.86 eV and work of separation 1.65 J/m², with a bare work function of 4.57 eV for VNi₃ and Ni–S nearest across (its joined cell's furthest atom, of S, moved 1.29 Å; less sure, for a rearranged joined cell and the start of a reaction or of mixing)"], "bonding": "shortest distance across 2.12 Å (Ni–S, the film's atom first); contacts within 1.17 times their covalent radii and 0.7 Å of both atoms' shortest: Ni–S 13.0 per nm² at 2.12–2.34 Å, V–S 14.6 per nm² at 2.24–2.80 Å, Ni–Si 8.1 per nm² at 2.25–2.54 Å, V–Si 9.7 per nm² at 2.36–2.92 Å", "structure": {"cell_A": [[5.525, 5.58, 0.0], [-5.525, 5.58, 0.0], [0.0, 0.0, 43.2]], "symbols": "S S Si Si S S S S Si Si S S S S Si Si S S S S Si Si S S S S Si Si S S S S Si Si S S S S Si Si S S S S Si Si S S Ni Ni V Ni Ni Ni V Ni Ni Ni V Ni Ni Ni V Ni Ni Ni V Ni Ni Ni V Ni Ni Ni V Ni Ni Ni V Ni Ni Ni V Ni Ni Ni V Ni Ni Ni V Ni Ni Ni V Ni Ni Ni V Ni Ni Ni V Ni Ni Ni V Ni Ni Ni V Ni Ni Ni V Ni Ni Ni V Ni Ni Ni V Ni Ni Ni V Ni", "substrate_atoms": 48, "positions_from_the_learned_potential_A": [[-0.0, 3.94, 6.66], [-2.76, 7.23, 6.65], [-1.38, 8.37, 7.81], [1.38, 2.79, 7.81], [-0.0, 1.63, 8.94], [2.76, 3.95, 8.95], [-2.76, 6.75, 11.52], [0.0, 4.41, 11.52], [1.38, 5.58, 12.65], [4.14, 5.58, 12.65], [2.76, 4.41, 13.77], [0.0, 1.17, 13.77], [0.0, 3.96, 16.26], [-2.76, 7.2, 16.26], [-1.38, 8.37, 17.39], [1.38, 2.79, 17.39], [0.0, 1.62, 18.52], [2.76, 3.96, 18.52], [-2.75, 6.59, 20.74], [-0.05, 4.83, 20.98], [-4.06, 6.2, 22.35], [-1.46, 5.74, 22.24], [2.33, 3.5, 22.88], [-0.3, 7.77, 22.83], [-0.0, 9.52, 6.66], [2.76, 7.23, 6.65], [-1.38, 2.79, 7.81], [1.38, 8.37, 7.81], [-0.0, 7.21, 8.94], [-2.77, 3.95, 8.95], [2.76, 6.75, 11.52], [0.0, 9.99, 11.52], [-4.14, 5.58, 12.65], [-1.38, 5.58, 12.65], [-2.76, 4.41, 13.77], [0.0, 6.75, 13.77], [0.0, 9.54, 16.26], [2.76, 7.2, 16.26], [-1.38, 2.79, 17.39], [1.38, 8.37, 17.39], [0.0, 7.2, 18.52], [-2.76, 3.96, 18.52], [2.65, 6.51, 20.86], [-0.0, 10.46, 21.48], [1.36, 5.71, 22.42], [3.94, 5.96, 22.45], [-3.14, 3.48, 22.84], [-0.38, 2.28, 22.84], [-2.31, 6.89, 36.55], [-4.51, 5.77, 36.54], [-2.86, 5.21, 34.92], [1.56, 1.86, 34.91], [-4.52, 5.77, 33.13], [-2.31, 6.88, 33.13], [1.56, 1.86, 31.39], [-2.86, 5.21, 31.39], [-2.31, 6.89, 29.63], [-4.52, 5.77, 29.63], [-2.87, 5.21, 27.87], [1.58, 1.84, 27.88], [-4.5, 5.74, 26.08], [-2.32, 6.86, 26.08], [1.48, 1.89, 24.38], [-2.82, 5.29, 24.05], [1.01, 5.77, 36.55], [-1.2, 4.65, 36.54], [0.46, 4.1, 34.92], [-0.65, 6.33, 34.91], [-1.2, 4.65, 33.13], [1.01, 5.77, 33.13], [-0.65, 6.33, 31.39], [0.46, 4.1, 31.39], [1.01, 5.77, 29.63], [-1.2, 4.65, 29.63], [0.47, 4.1, 27.9], [-0.66, 6.34, 27.86], [-1.21, 4.64, 26.14], [1.02, 5.77, 26.14], [-0.63, 6.28, 24.51], [0.48, 4.16, 24.26], [-3.41, 3.54, 36.55], [-0.09, 8.0, 36.54], [1.56, 7.44, 34.92], [0.46, 9.68, 34.91], [-0.1, 8.0, 33.13], [-3.41, 3.54, 33.13], [0.46, 9.68, 31.39], [1.56, 7.44, 31.39], [-3.41, 3.54, 29.63], [-0.1, 8.0, 29.63], [1.55, 7.46, 27.88], [0.45, 9.68, 27.89], [-0.07, 8.03, 26.1], [-3.46, 3.57, 26.09], [0.45, 9.74, 24.13], [1.53, 7.4, 24.11], [-0.1, 2.42, 36.55], [3.22, 6.89, 36.54], [-0.65, 0.75, 34.92], [-1.75, 2.98, 34.91], [3.22, 6.88, 33.13], [-0.1, 2.42, 33.13], [-1.75, 2.98, 31.39], [-0.65, 0.75, 31.39], [-0.1, 2.42, 29.63], [3.22, 6.89, 29.63], [-0.65, 0.74, 27.86], [-1.77, 2.98, 27.88], [3.17, 6.92, 26.13], [-0.07, 2.44, 26.19], [-1.76, 3.0, 24.53], [-0.7, 0.77, 24.47], [4.32, 4.65, 36.55], [2.12, 3.54, 36.54], [-1.75, 8.56, 34.92], [2.67, 5.21, 34.91], [2.11, 3.54, 33.13], [4.32, 4.65, 33.13], [2.67, 5.21, 31.39], [-1.75, 8.56, 31.39], [4.32, 4.65, 29.63], [2.11, 3.54, 29.63], [-1.75, 8.55, 27.86], [2.68, 5.21, 27.87], [2.12, 3.52, 26.15], [4.36, 4.64, 26.1], [2.68, 5.19, 24.44], [-1.71, 8.54, 24.33]], "relaxed_positions_A": [[-0.0, 3.94, 6.66], [-2.76, 7.23, 6.65], [-1.38, 8.37, 7.81], [1.38, 2.79, 7.81], [-0.0, 1.63, 8.94], [2.76, 3.95, 8.95], [-2.76, 6.75, 11.52], [0.0, 4.41, 11.52], [1.38, 5.58, 12.65], [4.14, 5.58, 12.65], [2.76, 4.41, 13.77], [0.0, 1.17, 13.77], [0.0, 3.96, 16.26], [-2.76, 7.2, 16.26], [-1.38, 8.37, 17.39], [1.38, 2.79, 17.39], [0.0, 1.62, 18.52], [2.76, 3.96, 18.52], [-2.69, 6.54, 20.74], [0.01, 4.76, 20.93], [-4.01, 6.23, 22.35], [-1.41, 5.65, 22.22], [2.37, 3.47, 22.91], [-0.33, 7.87, 22.89], [-0.0, 9.52, 6.66], [2.76, 7.23, 6.65], [-1.38, 2.79, 7.81], [1.38, 8.37, 7.81], [-0.0, 7.21, 8.94], [-2.77, 3.95, 8.95], [2.76, 6.75, 11.52], [0.0, 9.99, 11.52], [-4.14, 5.58, 12.65], [-1.38, 5.58, 12.65], [-2.76, 4.41, 13.77], [0.0, 6.75, 13.77], [0.0, 9.54, 16.26], [2.76, 7.2, 16.26], [-1.38, 2.79, 17.39], [1.38, 8.37, 17.39], [0.0, 7.2, 18.52], [-2.76, 3.96, 18.52], [2.62, 6.61, 20.86], [-0.01, 10.52, 21.5], [1.33, 5.73, 22.41], [3.87, 5.98, 22.44], [-3.12, 3.49, 22.87], [-0.36, 2.32, 22.94], [-2.31, 6.88, 36.6], [-4.52, 5.77, 36.59], [-2.86, 5.21, 34.96], [1.55, 1.86, 34.96], [-4.52, 5.77, 33.18], [-2.31, 6.88, 33.18], [1.55, 1.86, 31.44], [-2.87, 5.21, 31.44], [-2.31, 6.88, 29.67], [-4.52, 5.77, 29.67], [-2.87, 5.21, 27.92], [1.57, 1.84, 27.92], [-4.51, 5.75, 26.14], [-2.32, 6.85, 26.13], [1.5, 1.85, 24.39], [-2.79, 5.29, 24.08], [1.0, 5.77, 36.6], [-1.21, 4.65, 36.59], [0.45, 4.09, 34.96], [-0.66, 6.32, 34.96], [-1.21, 4.65, 33.18], [1.0, 5.77, 33.18], [-0.66, 6.32, 31.44], [0.45, 4.09, 31.44], [1.0, 5.77, 29.67], [-1.21, 4.65, 29.67], [0.46, 4.1, 27.94], [-0.66, 6.33, 27.9], [-1.2, 4.64, 26.16], [1.0, 5.75, 26.17], [-0.6, 6.25, 24.46], [0.52, 4.09, 24.18], [-3.42, 3.53, 36.6], [-0.1, 8.0, 36.59], [1.56, 7.44, 34.96], [0.45, 9.67, 34.96], [-0.1, 8.0, 33.18], [-3.42, 3.53, 33.18], [0.45, 9.67, 31.44], [1.55, 7.44, 31.44], [-3.42, 3.53, 29.67], [-0.1, 8.0, 29.67], [1.54, 7.45, 27.93], [0.45, 9.68, 27.92], [-0.08, 8.02, 26.14], [-3.47, 3.58, 26.12], [0.45, 9.8, 24.17], [1.5, 7.44, 24.13], [-0.1, 2.42, 36.6], [3.21, 6.88, 36.59], [-0.65, 0.74, 34.96], [-1.76, 2.98, 34.96], [3.21, 6.88, 33.18], [-0.1, 2.42, 33.18], [-1.76, 2.98, 31.44], [-0.66, 0.74, 31.44], [-0.1, 2.42, 29.67], [3.21, 6.88, 29.67], [-0.66, 0.75, 27.9], [-1.78, 2.98, 27.91], [3.14, 6.91, 26.17], [-0.07, 2.43, 26.22], [-1.78, 3.0, 24.6], [-0.73, 0.76, 24.46], [4.32, 4.65, 36.6], [2.11, 3.53, 36.59], [-1.76, 8.56, 34.96], [2.66, 5.21, 34.96], [2.11, 3.53, 33.18], [4.32, 4.65, 33.18], [2.66, 5.21, 31.44], [-1.76, 8.56, 31.44], [4.32, 4.65, 29.67], [2.11, 3.53, 29.67], [-1.75, 8.54, 27.89], [2.68, 5.21, 27.91], [2.12, 3.52, 26.19], [4.35, 4.64, 26.15], [2.66, 5.2, 24.45], [-1.73, 8.53, 24.39]], "largest_force_eV_per_A": 0.067}, "notes_on_the_results": {"warnings": ["The joined cell has rearranged, moving an atom of S in SiS₂ by 1.3 Å, and another search could end elsewhere.", "The crystals have begun to react or mix, and the values include that. These atoms have lost at least half of their shortest bonds to their own crystal, and are bonded to the other: 2 S of SiS₂ (from Si to Ni)."]}, "run_times": ["structure search with the learned potential PET-MAD and D3 (128 atoms): 543 s on 16 vCPUs (AMD EPYC).", "r²SCAN+rVV10 potentials and edges of a bulk crystal in our DFT code (6 atoms): 4 s on 16 vCPUs (AMD EPYC).", "HSE06 band edges of a bulk crystal in our DFT code (6 atoms): 7 s on 16 vCPUs (AMD EPYC).", "r²SCAN+rVV10 relaxation of a slab in our DFT code, 5 runs (48 to 128 atoms): 31 to 241 s each on 16 vCPUs (AMD EPYC, Intel Xeon).", "r²SCAN+rVV10 single point of a slab in our DFT code, 5 runs (48 to 128 atoms): 70 to 425 s each on 16 vCPUs (Intel Xeon)."]}